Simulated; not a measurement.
{"formula": "PbCe2Si2S8", "space_group": "Cc", "property": "magnetic ground state among collinear orders", "method": {"name": "r²SCAN", "program": "dft", "known_error": "On compounds of Ce, Yb and the actinides in our tests, it told rightly whether a magnet has a net moment or is an antiferromagnet in 29 of 41, and gave moments to 30 of 43 that have no magnetic order. Its competing phases and elements may have used any of our builds. Put on one zero, their energies agreed within 0.13 meV per atom in nine of ten, but about one magnetic run in fifty ended in another state."}, "notes": ["The moments are spins alone, and a site's is that within a sphere whose radius is about 0.4 of its atom's shortest bond.", "A label such as Ce1 counts that element's sites, in the structure's order.", "The values with spin–orbit coupling rest on a further run, with no atom moved and the spins started along c. All the others leave it out. A small change in Ce's spin doesn't show that the coupling matters little.", "r²SCAN leaves the 4f electron of trivalent Ce at the Fermi level, which can make an insulator a metal. A partly filled 4f shell has several states in r²SCAN, and a calculation can end in one that is up to 0.1 eV per atom above the lowest.", "The moment on Ce is the spin alone, without the orbital moment, which opposes the spin and is usually larger."], "caution": "Some of these results are doubtful; see the notes after them.", "structure": {"cell": {"a": 15.552, "b": 9.143, "c": 10.237, "beta": 118.94}, "sites": [["Pb", "4a", 0, 0.0816, 0], ["Ce", "4a", 0.1644, 0.4398, 0.4885], ["Ce", "4a", 0.3197, 0.0969, 0.9928], ["Si", "4a", 0.074, 0.2653, 0.722], ["Si", "4a", 0.2522, 0.2381, 0.263], ["S", "4a", 0.092, 0.0557, 0.8196], ["S", "4a", 0.109, 0.3259, 0.1764], ["S", "4a", 0.2192, 0.3484, 0.7981], ["S", "4a", 0.2508, 0.0187, 0.1949], ["S", "4a", 0.3215, 0.2404, 0.5003], ["S", "4a", 0.327, 0.3677, 0.1768], ["S", "4a", 0.4947, 0.0941, 0.289], ["S", "4a", 0.4981, 0.2365, 0.9844]], "relaxed_in": "r²SCAN", "starting_structure": "a guess, made by putting other elements into another crystal's structure, and relaxing or resizing it with learned potentials"}, "values": {"magnetic_order": "antiferromagnetic", "kind_of_order_is_decided_in_this_method": false, "net_moment_μB_per_formula_unit": 0.0, "site_moments_μB": {"Ce1": [0.99, -0.99], "Ce2": [0.99, -0.99]}, "with_spin_orbit": {"sizes_of_spin_moments_μB": {"Ce": 0.98}}, "without_it_on_the_same_k_points": {"sizes_of_spin_moments_μB": {"Ce": 0.99}}, "list_of_orders": [{"order": "the ground state's order (spins opposed in all of the Ce1–Ce2 pairs at 4.86 Å, all of the Ce1–Ce1 pairs at 5.24 Å, all of the Ce1–Ce2 pairs at 5.39 Å, all of the Ce2–Ce2 pairs at 5.42 Å, all of the Ce1–Ce2 pairs at 5.46 Å and none at 5.50 Å)", "energy_meV_per_magnetic_atom": -7.0}, {"order": "spins opposed in half of the Ce1–Ce2 pairs at 4.86 Å, none of the Ce1–Ce1 pairs at 5.24 Å, half of the Ce1–Ce2 pairs at 5.39 Å, all of the Ce2–Ce2 pairs at 5.42 Å, half of the Ce1–Ce2 pairs at 5.46 Å and half at 5.50 Å", "energy_meV_per_magnetic_atom": -6.9}, {"order": "spins opposed in half of the Ce1–Ce2 pairs at 4.86 Å, all of the Ce1–Ce1 pairs at 5.24 Å, half of the Ce1–Ce2 pairs at 5.39 Å, none of the Ce2–Ce2 pairs at 5.42 Å, half of the Ce1–Ce2 pairs at 5.46 Å and half at 5.50 Å", "energy_meV_per_magnetic_atom": -6.9}, {"order": "spins opposed in none of the Ce1–Ce2 pairs at 4.86 Å, all of the Ce1–Ce1 pairs at 5.24 Å, none of the Ce1–Ce2 pairs at 5.39 Å, all of the Ce2–Ce2 pairs at 5.42 Å, none of the Ce1–Ce2 pairs at 5.46 Å and all at 5.50 Å", "energy_meV_per_magnetic_atom": -6.8}, {"order": "parallel spins", "energy_meV_per_magnetic_atom": 0}]}, "ground_state": {"method": "r²SCAN", "program": "dft", "energy_above_hull_meV_per_atom": 0}, "notes_on_the_results": {"notes": ["By their coarse meshes of k-points, the list's energies can be several meV off.", "The magnetic order is undecided, since the lowest states are too close to rank with confidence. One of them has a net moment of 1.0 μB per formula unit, and the values are for another. Spins are opposed in all of the Ce1–Ce2 pairs at 4.86 Å and in all of the Ce1–Ce1 pairs at 5.24 Å. The spins form (110) layers 0.9 to 3.8 Å apart, two up and two down. The pairs that S bridges at over 140° are Ce–S–Ce at 5.42 Å (141°), all opposed; and Ce–S–Ce at 5.50 Å (146°), all parallel.", "This is the lowest state found from 12 collinear starts. The list's distances and energies, per Ce, are from rougher runs with fewer k-points, on the structure relaxed from parallel spins. With the full k-points, and relaxed only where that promised a gain, this state lies 5.7 meV per Ce below parallel spins. Relaxing this order promised next to no gain, so its structure is the one to which the parallel start relaxed. The list leaves out further states, from −6.8 up.", "Beside the open 4f shell of trivalent Ce, the gap in r²SCAN usually opens at the 4f levels, and one of this size was typically a third of HSE06's in our tests."]}}